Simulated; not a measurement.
{"formula": "Ba3Ir2NbO9", "space_group": "P6_3/mmc", "property": "Bader charges", "method": {"name": "r²SCAN, with Bader's analysis of the density", "program": "our DFT code", "known_error": "In our tests on over 100 crystals, our DFT code's and VASP's mean charges of an element differed by 0.01 e in the median, and by about 0.3 e at most, in perchlorates, where our DFT code's match a calculation with all the electrons."}, "notes": ["Sites are numbered by element in the order of the structure's list, and are given only where an element's atoms differ by 0.05 e or more.", "A Bader charge is not an oxidation state: in a salt it's usually smaller, and in an alloy it also counts how the atoms share the space.", "Our own script averages the atoms' charges, and gives any maximum of the density on a bond between two like atoms of a non-metal or metalloid to those atoms.", "The values leave out spin–orbit coupling.", "The remaining notes are on the crystal's structure and ground state.", "The ground state's band edges weren't searched for again with spin–orbit coupling, so its gap with that may be too wide. The ground state's two gaps alone don't show whether spin–orbit coupling has inverted the bands.", "With spin–orbit coupling a gap in r²SCAN is usually too narrow, unless the bands are inverted, so it needn't be nearer the real one than the gap without.", "r²SCAN can choose the wrong magnetic order, or give one to a crystal that really has none."], "caution": "The crystal's structure or ground state is in some doubt; see the notes after the results.", "structure": {"cell": {"a": 5.756, "c": 14.358}, "sites": [["Ba", "2b", 0, 0, 0.25], ["Ba", "4f", "1/3", "2/3", 0.0958], ["Ir", "4f", "1/3", "2/3", 0.659], ["Nb", "2a", 0, 0, 0], ["O", "6h", 0.5101, 0.0202, 0.25], ["O", "12k", 0.1638, 0.3276, 0.579]], "relaxed_in": "r²SCAN", "starting_structure": "a guess, made by putting other elements into another crystal's structure, and relaxing or resizing it with learned potentials"}, "values": {"mean_charges_e": {"Ba": 1.61, "Ir": 1.57, "Nb": 2.77, "O": -1.2}, "charges_of_unlike_sites_e": {"O1": -1.11, "O2": -1.24}, "mean_basin_volumes_Å3": {"Ba": 21.6, "Ir": 12.2, "Nb": 8.9, "O": 12.0}}, "ground_state": {"method": "r²SCAN", "program": "our DFT code", "energy_above_hull_meV_per_atom": 5, "magnetic_order": "antiferromagnetic"}, "notes_on_the_results": {"notes": ["The remaining notes are on the crystal's structure and ground state.", "The crystal's relaxation began in space group C2/c with 30 atoms in the primitive cell, and ended within 0.03 Å of the higher symmetry of space group P6_3/mmc.", "In r²SCAN, a gap as narrow as this crystal's is often half the real one, or less.", "Spin–orbit coupling takes the ground state's largest spin moment from 0.28 to 0.17 μB."]}, "run_times": {"this_property": ["Our DFT code, r²SCAN single point with Bader charges (60 atoms, 120 k-points, spin-polarised): 3.8 min on 16 vCPUs (AMD EPYC)."]}}